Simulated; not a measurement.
{"series": "Wet etching by H₃O⁺ (hydrolysis), with 3 further water molecules: Si–NHSiH₃, with NH₂ or H on the centre", "what_changes": "the number of H groups on the centre", "about": "These values are gathered from the members' own records, and the series may have further members that aren't given here. A pair of members is compared in the methods that have both. The methods disagree on it if two put it in opposite orders, each by more than any stated margin, and it's otherwise too close to tell if one is within that margin. Signs are counted likewise. A percentage is null where the mean size is within the margin. Agreement between methods doesn't show that they're right.", "quantities": [{"quantity": "the free-energy barrier at 25 °C, in kJ/mol, as the largest rise from the separate reactants, their complex or an intermediate", "methods_and_checks": ["Each cluster is a free molecule, whose name gives the bond that breaks after a dash, or as atoms 1 and 2 of its SMILES, and one step's rate isn't a film's etch rate. The functionals' values are def2-TZVPD single points by PySCF 2.15.1, in SMD water unless another continuum is named, on B3LYP-D4's structures, which a learned potential proposed, and with B3LYP-D4's vibrations. Any CCSD(T) is Psi4 1.11's DLPNO, with MP2's correction to the basis limit and ωB97M-V's solvation. The separate reactants are the cluster alone, and the etchant with its waters, each at 1 mol/L but for water, which is pure. Every method's barrier is along the path whose top is the lowest found by ωB97M-V, though it may start from a minimum beside that path, and every method's highest free energy is on that same path, which needn't be the lowest by the other methods. These calculations missed their check against measurements. ωB97M-V's barriers are 13 kJ/mol (17%) off on average for molecules in water, and order 49 of 53 clearly different pairs rightly, but its differences are about as far off as the measured ones are large. Against films' etch rates it's 27 kJ/mol (30%) off for Si, Ge and their compounds, and 44 (54%) too low for metals' oxides. It orders only 24 of 35 clear pairs of films rightly, and wrongly makes nitride faster than silica in dilute HF, and Ge slower than Si in H₂O₂.", "Water's own path also runs in such a bath, so a barrier above water's doesn't mean that this etchant slows the step."]}, {"quantity": "the path's highest free energy above the separate reactants at 25 °C, in kJ/mol", "methods_and_checks": ["Each cluster is a free molecule, whose name gives the bond that breaks after a dash, or as atoms 1 and 2 of its SMILES, and one step's rate isn't a film's etch rate. The functionals' values are def2-TZVPD single points by PySCF 2.15.1, in SMD water unless another continuum is named, on B3LYP-D4's structures, which a learned potential proposed, and with B3LYP-D4's vibrations. Any CCSD(T) is Psi4 1.11's DLPNO, with MP2's correction to the basis limit and ωB97M-V's solvation. The separate reactants are the cluster alone, and the etchant with its waters, each at 1 mol/L but for water, which is pure. Every method's barrier is along the path whose top is the lowest found by ωB97M-V, though it may start from a minimum beside that path, and every method's highest free energy is on that same path, which needn't be the lowest by the other methods. These calculations missed their check against measurements. ωB97M-V's barriers are 13 kJ/mol (17%) off on average for molecules in water, and order 49 of 53 clearly different pairs rightly, but its differences are about as far off as the measured ones are large. Against films' etch rates it's 27 kJ/mol (30%) off for Si, Ge and their compounds, and 44 (54%) too low for metals' oxides. It orders only 24 of 35 clear pairs of films rightly, and wrongly makes nitride faster than silica in dilute HF, and Ge slower than Si in H₂O₂.", "Water's own path also runs in such a bath, so a barrier above water's doesn't mean that this etchant slows the step."], "members": [{"member": "Si(NH₂)₃–NHSiH₃", "ωB97M-V": 1.2, "PBE0-D3(BJ)": -4.2, "r²SCAN-D4": -4.4, "LC-ωPBE-D3(BJ)": -4.1, "CCSD(T)": 5.3, "ωB97M-V in C-PCM": 1.7}, {"member": "SiH(NH₂)₂–NHSiH₃", "ωB97M-V": 4.7, "PBE0-D3(BJ)": -0.6, "r²SCAN-D4": -0.9, "LC-ωPBE-D3(BJ)": -0.4, "CCSD(T)": 8.2, "ωB97M-V in C-PCM": 2.6}, {"member": "SiH₂(NH₂)–NHSiH₃", "ωB97M-V": 2.2, "PBE0-D3(BJ)": 1.7, "r²SCAN-D4": 3.9, "LC-ωPBE-D3(BJ)": -0.3, "CCSD(T)": 5.9, "ωB97M-V in C-PCM": -1.1}, {"member": "SiH₃–NHSiH₃", "ωB97M-V": 38.9, "PBE0-D3(BJ)": 38.2, "r²SCAN-D4": 42.2, "LC-ωPBE-D3(BJ)": 38.0, "CCSD(T)": 36.1, "ωB97M-V in C-PCM": 32.0}], "agreement": {"margin": 4.0, "all methods": {"on_each_member's_sign": {"agree": 1, "disagree": 1, "too_close_to_tell": 2}, "on_each_pair's_order": {"agree": 3, "disagree": 0, "too_close_to_tell": 3}}, "PBE0-D3(BJ) against ωB97M-V": {"on_each_member's_sign": {"agree": 1, "disagree": 0, "too_close_to_tell": 3}, "on_each_pair's_order": {"agree": 3, "disagree": 0, "too_close_to_tell": 3}, "mean_difference": -2.97, "mean_absolute_difference_as_percent_of_the_mean_size": 25.3, "mean_absolute_difference_in_changes_between_members_as_percent_of_their_mean_size": 16.7}, "r²SCAN-D4 against ωB97M-V": {"on_each_member's_sign": {"agree": 1, "disagree": 0, "too_close_to_tell": 3}, "on_each_pair's_order": {"agree": 3, "disagree": 0, "too_close_to_tell": 3}, "mean_difference": -1.55, "mean_absolute_difference_as_percent_of_the_mean_size": 34.5, "mean_absolute_difference_in_changes_between_members_as_percent_of_their_mean_size": 29.4}, "LC-ωPBE-D3(BJ) against ωB97M-V": {"on_each_member's_sign": {"agree": 1, "disagree": 0, "too_close_to_tell": 3}, "on_each_pair's_order": {"agree": 3, "disagree": 0, "too_close_to_tell": 3}, "mean_difference": -3.45, "mean_absolute_difference_as_percent_of_the_mean_size": 29.4, "mean_absolute_difference_in_changes_between_members_as_percent_of_their_mean_size": 13.7}, "CCSD(T) against ωB97M-V": {"on_each_member's_sign": {"agree": 2, "disagree": 0, "too_close_to_tell": 2}, "on_each_pair's_order": {"agree": 3, "disagree": 0, "too_close_to_tell": 3}, "mean_difference": 2.13, "mean_absolute_difference_as_percent_of_the_mean_size": 30.0, "mean_absolute_difference_in_changes_between_members_as_percent_of_their_mean_size": 18.1}, "ωB97M-V in C-PCM against ωB97M-V": {"on_each_member's_sign": {"agree": 1, "disagree": 0, "too_close_to_tell": 3}, "on_each_pair's_order": {"agree": 3, "disagree": 0, "too_close_to_tell": 3}, "mean_difference": -2.95, "mean_absolute_difference_as_percent_of_the_mean_size": 27.2, "mean_absolute_difference_in_changes_between_members_as_percent_of_their_mean_size": 20.2}}}]}